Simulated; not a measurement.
{"reaction": "NbH2F3 + AlH3 → NbH3F2 + AlH2F", "what": "Exchange of ligands in the gas: F on Nb changes places with H on the Al of AlH3.", "about": "One reaction of two uncharged molecules in the gas. The first is a precursor for atomic layer or chemical vapour deposition, a fragment of one or the product of its earlier exchanges, and the other a co-reactant, etchant, by-product or radical that it may meet. Such reactions run where doses overlap, and are only analogues of those on a surface. The reaction was listed by rule, so the same pair may react faster in another way, and its molecules may never have been made. Each is taken as a monomer, though some, such as BH3 and many of Al's, dimerise. Formulas show which atoms are joined, and no multiple bonds.", "method": {"program": "PySCF 2.15.1, in Gaussian basis sets with density fitting. Elements beyond Kr have scalar-relativistic core potentials, and lighter ones no relativity.", "search": "The learned potential OrbMol-v2 searched each molecule's shapes, conformers and spins. It sought the path from random guesses with the bonds half made, and by drawing the free molecules together, and followed each saddle down on both sides. Isomers of one complex are taken to interconvert freely.", "structures": "The lowest few forms of each molecule and the lowest path's saddles were relaxed in ωB97X-D3(BJ), in def2-TZVP with def2-SVP on C and H. So were that path's intermediates, and the reactants' complex and the deepest one where the potential binds them by over 34 kJ/mol, in one whole spin. That functional also gave the harmonic vibrations (by finite differences), the dipoles, the Mayer bond orders and the Hirshfeld charges, whose free atoms are spherical, spin-restricted Hartree–Fock ones.", "energies": "Single points on those structures in def2-TZVPD, with no counterpoise correction. ωB97M-V is the main method, and each molecule has the spin that is lowest in it. Open shells are unrestricted, and so is a singlet saddle, pair's complex or molecule with a partly filled d shell, where ωB97X-D3(BJ) finds that lower. Those states were tested for stability only in that functional, from which the others start. The d⁰ molecules of Cr, Ru and Os were tested too, unless a doubt says otherwise, but are taken as open shells only where all four functionals prefer that by 8 kJ/mol or more, since exact exchange favours it. Other singlet molecules are restricted and untested. r²SCAN has no exact exchange, and usually puts barriers too low. Spin–orbit coupling is left out, but for the levels of free O, OH and halogen atoms, which are from separate first-order PBE0 runs in our DFT code.", "CCSD(T)": "On restricted Hartree–Fock orbitals with a frozen core, in def2-TZVPP, plus MP2's change on going to def2-QZVPP. It isn't extrapolated to a complete basis. Transition metals' outer s and p shells, and the d shells of Ga to Br and In to I, are correlated in these valence bases with no counterpoise correction, which overbinds their saddles and complexes (by up to 26 kJ/mol, or 39%, in a few tests in MP2).", "thermal_terms": "Ideal gases at 1 bar, of rigid rotors with unscaled harmonic vibrations, each in one conformer. The entropy of modes under about 100 cm⁻¹ is damped by Grimme's formula. All the methods share these terms.", "rates": "Transition-state theory from the free reactants over each saddle, with Eckart's tunnelling. That is in series with their meeting, as hard spheres 5 Å across, and with the products' parting, by detailed balance with such a meeting (or for a single product, with its falling apart at kT/h). They're forward rates, in the limit of high pressure, with any complex in a steady state. An error of 10 kJ/mol changes one eightfold at 300 °C. The shared entropies' error can be tenfold too, and isn't in the spread."}, "known_errors": ["Against measurements on small molecules, ωB97M-V missed three of our five marks. Its reaction enthalpies are off by 7 kJ/mol on average (8%) in 27 cases with no transition metal, which passed, and by 20 (24%) in 14 with one, which missed. Its 16 rates of abstraction are off threefold on average, which passed. Its 12 other rates are off twentyfold, and their changes between like cases by 106%, which missed. The worst are its only two of transition metals: Ti(NMe2)4 with NH3 is ten million times too slow, for no known reason, and Fe(CO)4 with H2, which changes spin, 20,000 times too fast. Its 20 activation energies are off by 7 kJ/mol (42%), which missed. In that order CCSD(T), which lacks that Ti case, is off by 6%, 16%, elevenfold, eightfold and 21%. Four more cases have no calculated rate. Nearly all the rates are of silanes and germanes, and none is of Mo, W, Ru, Rh or Ir, nor of an exchange between centres, a silylation, an addition to an oxo or a transfer of O.", "In 47 random cases with a rate, most of them small, a separate search from other random starts gave one over ten times higher in 1 (2%), by 300,000 times, and over ten times lower in 2.", "DFT refines only the potential's lowest saddle for a stage, unless that fails. "], "molecules": {"NbH2F3": {"spin": "singlet", "reacting_bonds": ["Nb–F 1.86 Å, order 0.97"], "charges_e": ["Nb +0.95"], "dipole_D": 0.02, "symmetry_number": 2}, "AlH3": {"spin": "singlet", "reacting_bonds": ["Al–H 1.59 Å, order 0.95"], "charges_e": ["Al +0.49"], "dipole_D": 0.0, "symmetry_number": 6}, "NbH3F2": {"spin": "singlet", "reacting_bonds": ["Nb–H 1.71 Å, order 0.95"], "charges_e": ["Nb +0.81"], "dipole_D": 0.91, "symmetry_number": 2}, "AlH2F": {"spin": "singlet", "reacting_bonds": ["Al–F 1.66 Å, order 1.08"], "charges_e": ["Al +0.61"], "dipole_D": 1.37, "symmetry_number": 2}}, "reaction_enthalpy_at_298_K_kJ_mol": {"ωB97M-V": -65.2, "PW6B95-D3(BJ)": -60.5, "PBE0-D3(BJ)": -60.8, "r²SCAN-D4": -46.4, "CCSD(T)": -74.1, "range": "27.7 kJ/mol, 45% of their mean size", "signs": "agree"}, "of_which_zero_point_kJ_mol": 2.5, "reaction_entropy_at_298_K_J_mol_K": 13.2, "ωB97M-V_reaction_free_energy_at_1_bar_kJ_mol": {"100 °C": -70.2, "200 °C": -71.6, "300 °C": -73.0, "400 °C": -74.3}, "paths": [{"whole_spin": "singlet", "tries": 64, "path": "The lowest found. A lower one may exist.", "stages": [{"saddle_between": "the reactants' complex and the products' complex, by descents in DFT", "imaginary_mode_cm-1": "229i", "enthalpy_over_the_free_reactants_at_298_K_kJ_mol": {"ωB97M-V": -99.6, "PW6B95-D3(BJ)": -108.6, "PBE0-D3(BJ)": -108.3, "r²SCAN-D4": -108.1, "CCSD(T)": -108.9, "range": "9.3 kJ/mol, 9% of their mean size", "signs": "agree"}, "of_which_zero_point_kJ_mol": 13.5, "entropy_at_298_K_J_mol_K": -150.9, "parting": ["Nb–F 1.93 Å, order 0.73", "Al–H 1.73 Å, order 0.43"], "forming": ["Nb–H 1.90 Å, order 0.51", "Al–F 2.34 Å, order 0.19"], "other_bonds_between_the_two": ["Nb–Al 2.81 Å, order 0.39", "H–Al 1.88 Å, order 0.27"], "charge_on_the_first_reactants_atoms_e": 0.01, "structure_Å": "Nb 0.00 0.00 0.00; F 0.62 1.74 -0.04; F -1.81 0.28 -0.39; F -0.17 -1.85 -0.52; H 1.29 -0.26 -1.20; H 0.07 -0.22 1.71; Al 2.17 -1.73 -0.43; H 3.45 -1.31 -1.26; H 2.02 -3.21 0.09; H 1.56 -0.70 0.82"}], "lowest_complexes_found": [{"what": "the products' complex", "enthalpy_over_the_free_reactants_at_298_K_kJ_mol": {"ωB97M-V": -181.8, "PW6B95-D3(BJ)": -174.4, "PBE0-D3(BJ)": -168.9, "r²SCAN-D4": -163.0, "range": "18.8 kJ/mol, 11% of their mean size", "signs": "agree"}, "entropy_at_298_K_J_mol_K": -141.4, "parting": ["Nb–F 2.21 Å, order 0.26", "Al–H 4.44 Å, order 0.00"], "forming": ["Nb–H 1.71 Å, order 0.93", "Al–F 1.78 Å, order 0.67"], "other_bonds_between_the_two": ["F–Al 1.86 Å, order 0.53"], "charge_on_the_first_reactants_atoms_e": -0.05}, {"what": "the reactants' complex", "enthalpy_over_the_free_reactants_at_298_K_kJ_mol": {"ωB97M-V": -128.2, "PW6B95-D3(BJ)": -134.5, "PBE0-D3(BJ)": -138.1, "r²SCAN-D4": -140.4, "range": "12.2 kJ/mol, 9% of their mean size", "signs": "agree"}, "entropy_at_298_K_J_mol_K": -143.7, "parting": ["Nb–F 1.86 Å, order 0.99", "Al–H 1.73 Å, order 0.41"], "forming": ["Nb–H 1.87 Å, order 0.54", "Al–F 3.27 Å, order 0.00"], "other_bonds_between_the_two": ["Nb–Al 2.87 Å, order 0.39", "H–Al 1.73 Å, order 0.41"], "charge_on_the_first_reactants_atoms_e": 0.0}]}], "rates": {"°C": [100, 200, 300, 400], "log10_rate_constant_cm3_per_molecule_and_s": {"ωB97M-V": [-9.4, -9.3, -9.3, -9.2], "PW6B95-D3(BJ)": [-9.4, -9.3, -9.3, -9.2], "PBE0-D3(BJ)": [-9.4, -9.3, -9.3, -9.2], "r²SCAN-D4": [-9.4, -9.3, -9.3, -9.2], "CCSD(T)": [-9.4, -9.3, -9.3, -9.2], "range": [0.0, 0.0, 0.0, 0.0]}, "ωB97M-V_log10_chance_per_collision": [0.0, 0.0, 0.0, 0.0], "ωB97M-V_limited_at_300_°C_by": "the reactants' meeting, so this is only a ceiling, and the need to line up can make the real rate far lower", "ωB97M-V_tunnelling_factor_at_the_highest_saddle": [1.0, 1.0, 1.0, 1.0]}, "doubts": ["Some of these results are doubtful; see the notes after them."], "notes_on_the_results": {"doubts": ["Its highest saddle lies below the free reactants in electronic energy, where transition-state theory overstates the rate. No barrier was sought on the way into the complex before it."]}, "run_times": ["search over shapes, conformers and spins, with the learned potential OrbMol-v2, 4 runs (4 to 6 atoms): 10 to 58 s each on 4 vCPUs (AMD EPYC, Intel Xeon).", "ωB97X-D3(BJ) relaxations and vibrations, and single points in four functionals, in PySCF, 3 runs (6 atoms): 70 to 255 s each on 8 vCPUs (AMD EPYC).", "search for forms with the ligands in other places, with the learned potential OrbMol-v2, 2 runs (6 atoms): 23 to 39 s each on 4 vCPUs (AMD EPYC).", "ωB97X-D3(BJ) relaxations and vibrations, and single points in four functionals, in PySCF, 3 runs (4 to 6 atoms): 15 to 86 s each on 4 vCPUs (AMD EPYC).", "search for a reaction's path, with the learned potential OrbMol-v2 (10 atoms): 168 s on 16 vCPUs (Intel Xeon).", "ωB97X-D3(BJ) saddle search and vibrations, and single points in four functionals, in PySCF (10 atoms): 928 s on 8 vCPUs (Intel Xeon).", "ωB97X-D3(BJ) relaxation of a complex, its vibrations, and single points in four functionals, in PySCF, 2 runs (10 atoms): 378 to 435 s each on 8 vCPUs (AMD EPYC).", "CCSD(T) in a triple-zeta basis, and MP2 in that and a quadruple-zeta one, in PySCF (10 atoms): 778 s on 16 vCPUs (AMD EPYC).", "CCSD(T) in a triple-zeta basis, and MP2 in that and a quadruple-zeta one, in PySCF (6 atoms): 192 s on 8 vCPUs (AMD EPYC).", "CCSD(T) in a triple-zeta basis, and MP2 in that and a quadruple-zeta one, in PySCF, 3 runs (4 to 6 atoms): 7 to 108 s each on 4 vCPUs (AMD EPYC)."]}